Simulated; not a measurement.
{"material": "F-43m InSb(110) on Pm-3m KMnF₃(110)", "family": "junctions of semiconductors and insulators", "design": {"substrate": "KMnF3", "film": "InSb", "fit": 1}, "method": "One abrupt interface between two stoichiometric slabs in vacuum, at 0 K, with the film strained to the substrate. Indices are on the axes of each space group's standard setting. Each crystal was relaxed beforehand in r²SCAN+rVV10 in VASP. The learned potential PET-MAD ranked its faces and endings, and with D3 chose the arrangement, and but for magnetic metals and some other magnets set the film's thinning and inner displacements and each slab's far face, which DFT holds as they are. r²SCAN+rVV10 in our DFT code (PAW, 480 eV, dipole correction) relaxed up to 6 Å on each side of the interface, and the same atoms of each slab alone, for up to three pairs of endings. The values are those of the pair with the highest work of separation less the cost of its two cuts, which is the potential's less what the bare slabs gain in DFT. Band edges are those of the unstrained bulk crystals in HSE06, plus any spin–orbit shift from r²SCAN in VASP, lined up by the atoms' potentials in each slab's middle, and followed to the interface along any field there.", "check_against_measurements": {"summary": "The valence offsets were compared with published measurements on 103 pairs, whatever face was measured, and the conduction offsets on 40, many of them derived from measured gaps. They were 0.91 and 0.93 eV off (root mean square). Half of the valence offsets were within 0.38 eV, but 19 missed by over 1 eV, and the worst by 3.9 eV. Sorted afterwards, those with a face that is said to be made neutral by a partly filled plane, or with a warning of a field, did no better than predicting no change, and those with a gap of over 6 eV were about 1.2 eV off. The work and the dipole are unchecked. About a fifth of the library was added after this comparison: most of its magnets, ordered alloys and semimetals, every crystal of over 24 atoms, and those with Pr, Nd or a noble gas.", "properties": {"valence offset": {"bar": "missed, with a mean error in a change of 0.92 eV, against a bar of 0.35 and 1.76 for predicting no change", "least_change_taken_as_resolved": "0.95 eV"}, "conduction offset": {"bar": "missed, with a mean error in a change of 0.70 eV, against a bar of 0.35 and 1.42 for predicting no change", "least_change_taken_as_resolved": "0.95 eV"}}}, "known_limit": "Our DFT code often warns that a k-mesh, which is shifted off Γ, lacks the crystal's symmetry. For 107 bulk crystals with that warning, the HSE06 gaps were within 0.1 eV of VASP's. Its effect on the slabs is untested.", "warnings": ["HSE06 can miss a magnet's gap by over 1 eV. It makes those of iron(III)'s and chromium(III)'s oxides too wide, and those of manganese(II)'s compounds too narrow.", "Nothing tests how far the two crystals would react in time, or whether this interface could be grown. Other faces, endings or oxygen contents can give very different values."], "caution": "Some of these results are doubtful; see the notes after them.", "substrate": {"formula": "KMnF3", "space_group": "Pm-3m", "lattice_lengths_A": [4.153, 4.153, 4.153], "face": "(110)", "cells_in_the_ending": 1, "outer_planes_before_relaxing": "F₂, K₂Mn₂F₂ at 1.5 Å, F₄ at 2.9 Å (the cut goes through a plane of F₄, and leaves it partly filled, with F₂)", "on_the_relaxed_bare_face": "each element's outermost atom lies at a depth of 0.0 Å for F, 1.0 Å for K and 1.1 Å for Mn", "space_group_note": "The group is that without the spins. The cell was relaxed in a magnetic order of lower symmetry.", "hse06_gap_eV": 5.08, "r2scan_rvv10_gap_without_spin_orbit_coupling_eV": 3.21, "spin_orbit_coupling_included": false, "bare_ionisation_energy_eV": 6.68, "bare_electron_affinity_eV": 1.6}, "film": {"formula": "InSb", "space_group": "F-43m", "lattice_lengths_A": [6.528, 6.528, 6.528], "face": "(110)", "cells_in_the_ending": 1, "outer_planes_before_relaxing": "InSb, InSb at 2.3 Å", "on_the_relaxed_bare_face": "each element's outermost atom lies at a depth of 0.0 Å for Sb and 0.8 Å for In", "note": "The lattice lengths are the unstrained crystal's, and the bare levels the strained film's.", "hse06_gap_eV": 0.09, "r2scan_rvv10_gap_without_spin_orbit_coupling_eV": 0.09, "spin_orbit_coupling_included": true, "bare_ionisation_energy_eV": 4.7, "bare_electron_affinity_eV": 4.61}, "fit": "3 cells of InSb(110) on 2 of KMnF₃(110), with [1-1-2] along [001], in 97.6 Å² and 200 atoms; the film is strained by +3.9% and +3.9% in the plane and −2.5% along its normal", "values": {"valence_offset_eV": 2.36, "conduction_offset_eV": -2.62, "work_of_separation_J_per_m2": 0.5, "shortest_distance_across_A": 2.18, "interface_dipole_eV": 0.39, "alignment": "straddling (type I), with the lower conduction edge in InSb and the higher valence edge in InSb"}, "standard_errors": {}, "definitions": {"valence_offset_eV": "The film's valence edge less the substrate's.", "conduction_offset_eV": "The film's conduction edge less the substrate's.", "work_of_separation_J_per_m2": "The energy to part the interface into two relaxed slabs, with the film still strained.", "shortest_distance_across_A": "The shortest distance between an atom of the substrate and one of the film.", "interface_dipole_eV": "How far joining raises the film's levels against the substrate's, from where a common vacuum level puts them."}, "search": ["the learned potential PET-MAD, with D3's dispersion, relaxed 32 placings, and has a work of separation of 0.57 J/m² for this one", "KMnF₃ ends, before relaxing and in one cell of its face, in F₂, K₂Mn₂F₂ at 1.5 Å, F₄ at 2.9 Å (the cut goes through a plane of F₄, and leaves it partly filled, with F₂)", "InSb ends, before relaxing and in one cell of its face, in InSb, InSb at 2.3 Å", "the potential has no spin, and was given Zn in place of Mn"], "other_endings": [], "bonding": "shortest distance across 2.18 Å (In–F, the film's atom first); contacts within 1.17 times their covalent radii and 0.7 Å of both atoms' shortest: In–F 3.1 per nm² at 2.18–2.24 Å, Sb–Mn 2.1 per nm² at 2.85–3.02 Å, Sb–K 2.1 per nm² at 3.29–3.70 Å", "magnetism": ["bulk KMnF₃ is antiferromagnetic, with 4.6 µB on Mn, which came lowest from 4 collinear starts in VASP's r²SCAN before it was relaxed, by 16 meV for each magnetic atom; longer and non-collinear orders weren't tried, and the real crystal's may differ", "in our DFT code's spheres, which differ from VASP's, its magnetic atoms nearest the interface have 4.0 to 4.1 µB on Mn, against 4.0 µB on Mn at the bare face; inside the slab they have 4.2 µB on Mn", "KMnF₃'s cells are counted as magnetic ones, and its slab's moments needn't cancel", "with spins started as in the bulk, the joined cell has 0.0 µB, and its parts 0.0"], "moments_of_the_structures_atoms_bohr_magnetons": [0.06, -0.06, 0.0, 3.84, 0.0, 0.0, -3.84, 0.0, 0.0, -0.01, -0.0, 0.01, 0.0, 4.07, -0.0, -0.0, -4.08, 0.0, -0.0, -0.0, 0.0, 0.0, 0.0, 4.17, 0.0, -0.0, -4.17, -0.0, 0.0, -0.0, -0.0, 0.0, -0.0, 4.17, 0.0, -0.0, -4.17, -0.0, 0.0, -0.0, -0.0, 0.0, 0.0, 4.17, 0.0, 0.0, -4.17, -0.0, 0.0, -0.0, -0.0, 0.0, -0.0, 4.13, -0.0, -0.0, -4.16, -0.0, 0.02, -0.01, -0.01, 0.02, -0.0, 4.11, 0.01, -0.0, -4.03, 0.01, -0.03, 0.04, 0.06, -0.06, 0.0, 3.84, 0.0, 0.0, -3.84, 0.0, 0.0, -0.01, -0.0, 0.01, 0.0, 4.07, -0.0, -0.0, -4.08, 0.0, -0.0, -0.0, 0.0, 0.0, 0.0, 4.17, 0.0, -0.0, -4.17, -0.0, 0.0, -0.0, -0.0, 0.0, 0.0, 4.17, 0.0, 0.0, -4.17, -0.0, -0.0, 0.0, 0.0, -0.0, 0.0, 4.17, -0.0, 0.0, -4.17, -0.0, -0.0, 0.0, 0.0, -0.0, -0.0, 4.13, -0.0, 0.0, -4.14, 0.0, -0.0, 0.0, 0.01, -0.0, -0.0, 4.02, -0.01, -0.0, -4.07, -0.0, -0.06, 0.03, -0.0, 0.0, 0.0, -0.0, -0.0, 0.0, 0.0, -0.0, -0.0, 0.0, 0.0, -0.0, -0.0, 0.0, 0.0, -0.0, -0.0, -0.0, -0.0, 0.02, 0.0, -0.0, 0.0, 0.0, 0.0, -0.0, 0.0, 0.0, 0.0, -0.0, 0.0, 0.0, 0.0, -0.0, 0.0, 0.0, 0.01, -0.0, -0.0, -0.01, 0.0, 0.0, 0.0, 0.0, -0.0, 0.0, 0.0, 0.0, -0.0, 0.0, 0.0, 0.0, -0.0, 0.0, -0.0, 0.0, -0.0, 0.0, 0.0, 0.0], "structure": {"cell_A": [[0.0, 8.306, 0.0], [-11.746, 0.0, 0.0], [0.0, 0.0, 56.0]], "symbols": "F F K Mn F K Mn F F F F F K Mn F K Mn F F F F F K Mn F K Mn F F F F F K Mn F K Mn F F F F F K Mn F K Mn F F F F F K Mn F K Mn F F F F F K Mn F K Mn F F F F F K Mn F K Mn F F F F F K Mn F K Mn F F F F F K Mn F K Mn F F F F F K Mn F K Mn F F F F F K Mn F K Mn F F F F F K Mn F K Mn F F F F F K Mn F K Mn F F F In Sb In Sb In Sb In Sb In Sb In Sb In Sb In Sb In Sb In Sb In Sb In Sb In Sb In Sb In Sb In Sb In Sb In Sb In Sb In Sb In Sb In Sb In Sb In Sb In Sb In Sb In Sb In Sb In Sb In Sb", "substrate_atoms": 140, "positions_from_the_learned_potential_A": [[-1.41, 4.15, 7.2], [-1.41, 0.0, 7.2], [-2.69, 2.08, 8.25], [-5.88, 4.15, 8.43], [-5.62, 6.23, 8.43], [-2.69, 6.23, 8.25], [-5.88, 0.0, 8.43], [-5.62, 2.08, 8.43], [-4.22, 8.31, 9.52], [-1.33, 0.0, 9.92], [-4.23, 4.15, 9.52], [-1.33, 4.15, 9.92], [-5.83, 6.23, 11.17], [-2.93, 0.0, 11.12], [-2.97, 2.08, 11.14], [-5.83, 2.08, 11.17], [-2.93, 4.15, 11.12], [-2.97, 6.23, 11.14], [-1.47, 4.15, 12.52], [-4.4, 4.15, 12.52], [-1.47, 0.0, 12.52], [-4.4, 0.0, 12.52], [-2.94, 2.08, 13.99], [-5.87, 4.15, 13.99], [-5.87, 6.23, 13.99], [-2.94, 6.23, 13.99], [-5.87, 0.0, 13.99], [-5.87, 2.08, 13.99], [-4.4, 0.0, 15.46], [-1.47, 0.0, 15.46], [-4.4, 4.15, 15.46], [-1.47, 4.15, 15.46], [-5.87, 6.23, 16.92], [-2.94, 0.0, 16.92], [-2.94, 2.08, 16.92], [-5.87, 2.08, 16.92], [-2.94, 4.15, 16.92], [-2.94, 6.23, 16.92], [-1.47, 4.15, 18.39], [-4.4, 4.15, 18.39], [-1.47, 0.0, 18.39], [-4.4, 0.0, 18.39], [-2.94, 2.08, 19.86], [-5.87, 4.15, 19.86], [-5.87, 6.23, 19.86], [-2.94, 6.23, 19.86], [-5.87, 0.0, 19.86], [-5.87, 2.08, 19.86], [-4.4, 0.0, 21.33], [-1.47, 0.0, 21.33], [-4.4, 4.15, 21.33], [-1.47, 4.15, 21.33], [-5.85, 6.22, 22.66], [-2.94, 8.3, 22.7], [-2.91, 2.07, 22.69], [-5.88, 2.04, 22.62], [-2.94, 4.17, 22.69], [-2.89, 6.23, 22.71], [-1.51, 4.21, 24.19], [-4.28, 4.15, 24.21], [-1.52, 0.05, 24.23], [-4.41, 8.22, 24.09], [-2.99, 2.03, 25.3], [-5.9, 4.06, 25.49], [-5.81, 6.07, 25.48], [-3.01, 6.22, 25.48], [-5.87, 8.27, 25.52], [-5.73, 2.07, 25.28], [-4.24, 8.25, 26.75], [-0.39, 4.49, 27.26], [-7.28, 4.15, 7.2], [-7.28, 0.0, 7.2], [-8.56, 2.08, 8.25], [-0.01, 4.15, 8.43], [-11.5, 6.23, 8.43], [-8.56, 6.23, 8.25], [-0.01, 0.0, 8.43], [-11.5, 2.08, 8.43], [-10.1, 8.31, 9.52], [-7.21, 0.0, 9.92], [-10.1, 4.15, 9.52], [-7.21, 4.15, 9.92], [-11.71, 6.23, 11.17], [-8.81, 0.0, 11.12], [-8.85, 2.08, 11.14], [-11.71, 2.08, 11.17], [-8.81, 4.15, 11.12], [-8.85, 6.23, 11.14], [-7.34, 4.15, 12.52], [-10.28, 4.15, 12.52], [-7.34, 0.0, 12.52], [-10.28, 0.0, 12.52], [-8.81, 2.08, 13.99], [0.0, 4.15, 13.99], [0.0, 6.23, 13.99], [-8.81, 6.23, 13.99], [0.0, 0.0, 13.99], [0.0, 2.08, 13.99], [-10.28, 0.0, 15.46], [-7.34, 0.0, 15.46], [-10.28, 4.15, 15.46], [-7.34, 4.15, 15.46], [0.0, 6.23, 16.92], [-8.81, 0.0, 16.92], [-8.81, 2.08, 16.92], [0.0, 2.08, 16.92], [-8.81, 4.15, 16.92], [-8.81, 6.23, 16.92], [-7.34, 4.15, 18.39], [-10.28, 4.15, 18.39], [-7.34, 0.0, 18.39], [-10.28, 0.0, 18.39], [-8.81, 2.08, 19.86], [0.0, 4.15, 19.86], [0.0, 6.23, 19.86], [-8.81, 6.23, 19.86], [0.0, 0.0, 19.86], [0.0, 2.08, 19.86], [-10.28, 0.0, 21.33], [-7.34, 0.0, 21.33], [-10.28, 4.15, 21.33], [-7.34, 4.15, 21.33], [-11.73, 6.27, 22.65], [-8.81, 0.0, 22.69], [-8.86, 2.07, 22.69], [-11.73, 2.08, 22.64], [-8.79, 4.15, 22.68], [-8.87, 6.24, 22.66], [-7.26, 4.15, 23.99], [-10.13, 4.22, 24.24], [-7.29, 8.25, 23.98], [-10.25, 0.05, 24.27], [-8.7, 1.92, 25.36], [-11.7, 4.25, 25.4], [-11.68, 6.31, 25.38], [-8.57, 6.26, 25.29], [-0.03, 0.1, 25.58], [-11.66, 2.23, 25.36], [-7.38, 0.06, 26.64], [-7.58, 3.78, 26.62], [-11.29, 2.28, 48.01], [-8.56, 1.98, 48.8], [-11.57, 6.02, 46.41], [-0.85, 0.42, 46.35], [-11.55, 1.89, 44.11], [-8.65, 1.85, 44.11], [-11.55, 6.05, 41.86], [-0.82, 0.46, 41.86], [-11.55, 1.89, 39.61], [-8.65, 1.85, 39.61], [-11.55, 6.05, 37.36], [-0.82, 0.46, 37.36], [-11.55, 1.89, 35.11], [-8.65, 1.85, 35.11], [-11.55, 6.05, 32.86], [-0.82, 0.46, 32.86], [-11.53, 1.74, 30.47], [-8.63, 1.91, 30.56], [-11.53, 5.94, 28.76], [-0.81, 0.24, 28.16], [-3.46, 5.05, 48.01], [-0.73, 4.74, 48.8], [-3.74, 0.48, 46.41], [-4.76, 3.19, 46.35], [-3.72, 4.66, 44.11], [-0.82, 4.61, 44.11], [-3.72, 0.51, 41.86], [-4.73, 3.23, 41.86], [-3.72, 4.66, 39.61], [-0.82, 4.61, 39.61], [-3.72, 0.51, 37.36], [-4.73, 3.23, 37.36], [-3.72, 4.66, 35.11], [-0.82, 4.61, 35.11], [-3.72, 0.51, 32.86], [-4.73, 3.23, 32.86], [-3.74, 4.67, 30.6], [-0.89, 4.42, 30.8], [-3.67, 0.77, 28.63], [-4.55, 3.47, 28.19], [-7.37, 7.82, 48.01], [-4.65, 7.51, 48.8], [-7.65, 3.25, 46.41], [-8.68, 5.95, 46.35], [-7.64, 7.43, 44.11], [-4.73, 7.38, 44.11], [-7.64, 3.28, 41.86], [-8.65, 6.0, 41.86], [-7.64, 7.43, 39.61], [-4.73, 7.38, 39.61], [-7.64, 3.28, 37.36], [-8.65, 6.0, 37.36], [-7.64, 7.43, 35.11], [-4.73, 7.38, 35.11], [-7.64, 3.28, 32.86], [-8.65, 6.0, 32.86], [-7.64, 7.55, 30.69], [-4.75, 7.4, 30.64], [-7.31, 3.73, 28.78], [-8.72, 6.15, 28.57]], "relaxed_positions_A": [[-1.41, 4.15, 7.2], [-1.41, 0.0, 7.2], [-2.69, 2.08, 8.25], [-5.88, 4.15, 8.43], [-5.62, 6.23, 8.43], [-2.69, 6.23, 8.25], [-5.88, 0.0, 8.43], [-5.62, 2.08, 8.43], [-4.22, 8.31, 9.52], [-1.33, 0.0, 9.92], [-4.23, 4.15, 9.52], [-1.33, 4.15, 9.92], [-5.83, 6.23, 11.17], [-2.93, 0.0, 11.12], [-2.97, 2.08, 11.14], [-5.83, 2.08, 11.17], [-2.93, 4.15, 11.12], [-2.97, 6.23, 11.14], [-1.47, 4.15, 12.52], [-4.4, 4.15, 12.52], [-1.47, 0.0, 12.52], [-4.4, 0.0, 12.52], [-2.94, 2.08, 13.99], [-5.87, 4.15, 13.99], [-5.87, 6.23, 13.99], [-2.94, 6.23, 13.99], [-5.87, 0.0, 13.99], [-5.87, 2.08, 13.99], [-4.4, 0.0, 15.46], [-1.47, 0.0, 15.46], [-4.4, 4.15, 15.46], [-1.47, 4.15, 15.46], [-5.87, 6.23, 16.92], [-2.94, 0.0, 16.92], [-2.94, 2.08, 16.92], [-5.87, 2.08, 16.92], [-2.94, 4.15, 16.92], [-2.94, 6.23, 16.92], [-1.47, 4.15, 18.39], [-4.4, 4.15, 18.39], [-1.47, 0.0, 18.39], [-4.4, 0.0, 18.39], [-2.94, 2.08, 19.86], [-5.87, 4.15, 19.86], [-5.87, 6.23, 19.86], [-2.94, 6.23, 19.86], [-5.87, 0.0, 19.86], [-5.87, 2.08, 19.86], [-4.4, 0.0, 21.33], [-1.47, 0.0, 21.33], [-4.4, 4.15, 21.33], [-1.47, 4.15, 21.33], [-5.82, 6.23, 22.81], [-2.93, 8.29, 22.8], [-2.91, 2.08, 22.78], [-5.87, 2.03, 22.74], [-2.93, 4.16, 22.82], [-2.84, 6.22, 22.77], [-1.44, 4.16, 24.33], [-4.26, 4.2, 24.41], [-1.49, 0.09, 24.37], [-4.38, 8.18, 24.23], [-2.99, 2.02, 25.51], [-5.89, 4.06, 25.78], [-5.82, 6.13, 25.67], [-2.98, 6.23, 25.71], [-5.88, 8.28, 25.79], [-5.71, 2.05, 25.37], [-4.13, 8.28, 26.96], [-0.7, 4.68, 27.48], [-7.28, 4.15, 7.2], [-7.28, 0.0, 7.2], [-8.56, 2.08, 8.25], [-0.01, 4.15, 8.43], [-11.5, 6.23, 8.43], [-8.56, 6.23, 8.25], [-0.01, 0.0, 8.43], [-11.5, 2.08, 8.43], [-10.1, 8.31, 9.52], [-7.21, 0.0, 9.92], [-10.1, 4.15, 9.52], [-7.21, 4.15, 9.92], [-11.71, 6.23, 11.17], [-8.81, 0.0, 11.12], [-8.85, 2.08, 11.14], [-11.71, 2.08, 11.17], [-8.81, 4.15, 11.12], [-8.85, 6.23, 11.14], [-7.34, 4.15, 12.52], [-10.28, 4.15, 12.52], [-7.34, 0.0, 12.52], [-10.28, 0.0, 12.52], [-8.81, 2.08, 13.99], [0.0, 4.15, 13.99], [0.0, 6.23, 13.99], [-8.81, 6.23, 13.99], [0.0, 0.0, 13.99], [0.0, 2.08, 13.99], [-10.28, 0.0, 15.46], [-7.34, 0.0, 15.46], [-10.28, 4.15, 15.46], [-7.34, 4.15, 15.46], [0.0, 6.23, 16.92], [-8.81, 0.0, 16.92], [-8.81, 2.08, 16.92], [0.0, 2.08, 16.92], [-8.81, 4.15, 16.92], [-8.81, 6.23, 16.92], [-7.34, 4.15, 18.39], [-10.28, 4.15, 18.39], [-7.34, 0.0, 18.39], [-10.28, 0.0, 18.39], [-8.81, 2.08, 19.86], [0.0, 4.15, 19.86], [0.0, 6.23, 19.86], [-8.81, 6.23, 19.86], [0.0, 0.0, 19.86], [0.0, 2.08, 19.86], [-10.28, 0.0, 21.33], [-7.34, 0.0, 21.33], [-10.28, 4.15, 21.33], [-7.34, 4.15, 21.33], [-11.73, 6.25, 22.76], [-8.81, -0.0, 22.78], [-8.87, 2.08, 22.75], [-11.74, 2.09, 22.75], [-8.78, 4.15, 22.79], [-8.88, 6.23, 22.7], [-7.17, 4.18, 24.1], [-10.14, 4.23, 24.39], [-7.22, 8.23, 24.07], [-10.23, 0.02, 24.36], [-8.75, 1.94, 25.49], [-11.68, 4.25, 25.72], [-11.69, 6.36, 25.48], [-8.55, 6.28, 25.4], [0.0, 0.09, 25.79], [-11.59, 2.16, 25.52], [-7.56, 0.16, 26.78], [-7.69, 3.76, 26.77], [-11.4, 2.25, 48.28], [-8.68, 1.95, 49.07], [-11.68, 5.99, 46.67], [-0.96, 0.39, 46.61], [-11.67, 1.86, 44.38], [-8.77, 1.82, 44.38], [-11.67, 6.01, 42.13], [-0.94, 0.43, 42.13], [-11.67, 1.86, 39.88], [-8.77, 1.82, 39.88], [-11.67, 6.01, 37.62], [-0.94, 0.43, 37.63], [-11.67, 1.86, 35.37], [-8.77, 1.82, 35.37], [-11.67, 6.01, 33.12], [-0.94, 0.43, 33.12], [-11.64, 1.76, 30.79], [-8.75, 1.86, 30.81], [-11.66, 5.99, 29.11], [-0.89, 0.31, 28.49], [-3.57, 5.02, 48.28], [-0.85, 4.71, 49.07], [-3.85, 0.45, 46.67], [-4.88, 3.16, 46.61], [-3.84, 4.63, 44.38], [-0.94, 4.58, 44.38], [-3.84, 0.48, 42.13], [-4.85, 3.2, 42.13], [-3.84, 4.63, 39.88], [-0.94, 4.58, 39.88], [-3.84, 0.48, 37.62], [-4.85, 3.2, 37.63], [-3.84, 4.63, 35.37], [-0.94, 4.58, 35.37], [-3.84, 0.48, 33.12], [-4.85, 3.2, 33.12], [-3.89, 4.67, 30.88], [-1.05, 4.4, 31.07], [-3.71, 0.75, 28.95], [-4.7, 3.43, 28.48], [-7.49, 7.79, 48.28], [-4.76, 7.48, 49.07], [-7.77, 3.22, 46.67], [-8.79, 5.92, 46.61], [-7.75, 7.4, 44.38], [-4.85, 7.35, 44.38], [-7.75, 3.25, 42.13], [-8.77, 5.97, 42.13], [-7.75, 7.4, 39.88], [-4.85, 7.35, 39.88], [-7.75, 3.25, 37.62], [-8.77, 5.97, 37.63], [-7.75, 7.4, 35.37], [-4.85, 7.35, 35.37], [-7.75, 3.25, 33.12], [-8.77, 5.97, 33.12], [-7.84, 7.46, 30.89], [-4.92, 7.38, 30.88], [-7.52, 3.71, 29.01], [-8.89, 6.15, 28.66]], "largest_force_eV_per_A": 0.048}, "notes_on_the_results": {"warnings": ["KMnF₃'s bare levels, and so the dipole, are those of its partly filled plane, and may be far from a real surface's. So may the line-up, where the crystals hardly bond.", "r²SCAN inverts InSb's bands, at least with spin–orbit coupling, so its shifts are those of its p and s levels at Γ, which were told apart once beforehand. Its edges are less sure for that.", "The joined cell has rearranged, moving an atom of F in KMnF₃ by 2.7 Å, and another search could end elsewhere."]}, "run_times": ["structure search with the learned potential PET-MAD and D3 (200 atoms): 440 s on 16 vCPUs (AMD EPYC).", "r²SCAN+rVV10 potentials and edges of a bulk crystal in our DFT code, 2 runs (2 to 10 atoms): 5 to 7 s each on 16 vCPUs (AMD EPYC).", "HSE06 band edges of a bulk crystal in our DFT code, 2 runs (2 to 10 atoms): 6 to 36 s each on 16 vCPUs (AMD EPYC, Intel Xeon).", "r²SCAN+rVV10 relaxation of a slab in our DFT code, 4 runs (60 to 200 atoms): 139 to 4,012 s each on 16 vCPUs (Intel Xeon).", "r²SCAN+rVV10 single point of a slab in our DFT code (200 atoms): 602 s on 60 vCPUs (Intel Xeon).", "r²SCAN+rVV10 single point of a slab in our DFT code, 2 runs (60 to 140 atoms): 120 to 374 s each on 16 vCPUs (Intel Xeon)."]}